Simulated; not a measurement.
{"series": "Competing phases: perovskite BaTiO₃ with n times 1 La for Ba and 1 Sc for Ti, with its cations in a quasi-random order, stress-free", "what_changes": "the share", "about": "These values are gathered from the members' own records, and the series may have further members that aren't given here. A pair of members is compared in the methods that have both. The methods disagree on it if two put it in opposite orders, each by more than any stated margin, and it's otherwise too close to tell if one is within that margin. Signs are counted likewise. A percentage is null where the mean size is within the margin. Agreement between methods doesn't show that they're right.", "quantities": [{"quantity": "its energy over the compounds into which it could split, in meV per formula unit", "methods_and_checks": ["DFT in VASP at 0 K, in small ordered cells, from structures that the learned potential PET-MAD proposed. Each functional has its own relaxations, but for HSE06, which is on the r²SCAN+rVV10 structures. For such cells it has no check against measurements. A doped cell is one arrangement in one shape of cell, either of which can decide the sign of a change."], "members": [{"member": "n = 1 in 8 formula units, Ba₇LaTi₇ScO₂₄", "r²SCAN+rVV10": -14.9, "PBEsol": -0.6, "LDA": -3.2, "HSE06": -12.9}, {"member": "n = 2 in 8 formula units, Ba₆La₂Ti₆Sc₂O₂₄", "note": "As the cell repeats, its added La and Sc atoms form endless rows of sites under 4 Å apart.", "r²SCAN+rVV10": 2.3, "PBEsol": 25.7, "LDA": 21.6, "HSE06": 6.6}, {"member": "n = 4 in 8 formula units, Ba₄La₄Ti₄Sc₄O₂₄", "note": "As the cell repeats, its added La and Sc atoms form an endless network of sites under 4 Å apart.", "r²SCAN+rVV10": 55.7, "PBEsol": 72.2, "LDA": 66.6, "HSE06": 61.9}], "agreement": {"margin": 1.5, "all methods": {"on_each_member's_sign": {"agree": 2, "disagree": 0, "too_close_to_tell": 1}, "on_each_pair's_order": {"agree": 3, "disagree": 0}}, "PBEsol against r²SCAN+rVV10": {"on_each_member's_sign": {"agree": 2, "disagree": 0, "too_close_to_tell": 1}, "on_each_pair's_order": {"agree": 3, "disagree": 0}, "mean_difference": 18.1, "mean_absolute_difference_as_percent_of_the_mean_size": 74.3, "mean_absolute_difference_in_changes_between_members_as_percent_of_their_mean_size": 12.9}, "LDA against r²SCAN+rVV10": {"on_each_member's_sign": {"agree": 3, "disagree": 0}, "on_each_pair's_order": {"agree": 3, "disagree": 0}, "mean_difference": 14.0, "mean_absolute_difference_as_percent_of_the_mean_size": 57.5, "mean_absolute_difference_in_changes_between_members_as_percent_of_their_mean_size": 11.9}, "HSE06 against r²SCAN+rVV10": {"on_each_member's_sign": {"agree": 3, "disagree": 0}, "on_each_pair's_order": {"agree": 3, "disagree": 0}, "mean_difference": 4.17, "mean_absolute_difference_as_percent_of_the_mean_size": 17.1, "mean_absolute_difference_in_changes_between_members_as_percent_of_their_mean_size": 5.9}}}]}